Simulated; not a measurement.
{"series": "Adsorption of EtSH on the hydroxylated (100) faces of Si and Ge", "what_changes": "the share of Ge", "about": "These values are gathered from the members' own records, and the series may have further members that aren't given here. A pair of members is compared in the methods that have both. The methods disagree on it if two put it in opposite orders, each by more than any stated margin, and it's otherwise too close to tell if one is within that margin. Signs are counted likewise. A percentage is null where the mean size is within the margin. Agreement between methods doesn't show that they're right.", "quantities": [{"quantity": "adsorption energy, in eV", "methods_and_checks": ["Plane-wave PAW DFT, with one adsorbate in a periodic slab's cell. A learned potential proposed the poses, r²SCAN+rVV10 relaxed the best, and the other functionals took its lowest structure, which they relaxed again on metals and left as it was elsewhere, so another form may be lower in them. Each value is for the lowest structure found in which the adsorbate stays whole, counted from the clean slab and the free adsorbate, and is negative for binding. A member that reacted in every start, or in effect in its lowest structure, is missing. Reactions weren't searched for and no barrier was calculated, so a member with no remark on a lower product may be only metastable too. Members can also differ in their cell, as each one's coverage shows, and unlike surfaces in their slab's thickness and in how fully they're ended."], "members": [{"member": "Si(100)-(2×1), with one OH and one H on each dimer, and every OH on the same side of the row", "note": "0.8 per nm²; hydrogen-bonded; counted from a metastable form of the clean slab; its class is unchecked against measurements", "r²SCAN+rVV10": -0.56, "rev-vdW-DF2": -0.55, "RPBE-D3": -0.52, "HSE06-D3": -0.59, "ωB97M-V": -0.53}, {"member": "Si₀.₅Ge₀.₅(100), with OH on each dimer's Si and H on its Ge, on alternate sides of the row", "note": "0.8 per nm²; hydrogen-bonded; its class is unchecked against measurements", "r²SCAN+rVV10": -0.58, "rev-vdW-DF2": -0.55, "RPBE-D3": -0.53, "HSE06-D3": -0.64, "ωB97M-V": -0.53}, {"member": "Ge(100)-(2×1), with one OH and one H on each dimer, and every OH on the same side of the row", "note": "0.8 per nm²; hydrogen-bonded; its class is unchecked against measurements", "r²SCAN+rVV10": -0.61, "rev-vdW-DF2": -0.59, "RPBE-D3": -0.55, "HSE06-D3": -0.63, "ωB97M-V": -0.56}], "agreement": {"margin": 0.05, "all methods": {"on_each_member's_sign": {"agree": 3, "disagree": 0}, "on_each_pair's_order": {"agree": 0, "disagree": 0, "too_close_to_tell": 3}}, "rev-vdW-DF2 against r²SCAN+rVV10": {"on_each_member's_sign": {"agree": 3, "disagree": 0}, "on_each_pair's_order": {"agree": 0, "disagree": 0, "too_close_to_tell": 3}, "mean_difference": 0.02, "mean_absolute_difference_as_percent_of_the_mean_size": 3.4, "mean_absolute_difference_in_changes_between_members_as_percent_of_their_mean_size": null}, "RPBE-D3 against r²SCAN+rVV10": {"on_each_member's_sign": {"agree": 3, "disagree": 0}, "on_each_pair's_order": {"agree": 0, "disagree": 0, "too_close_to_tell": 3}, "mean_difference": 0.05, "mean_absolute_difference_as_percent_of_the_mean_size": 8.6, "mean_absolute_difference_in_changes_between_members_as_percent_of_their_mean_size": null}, "HSE06-D3 against r²SCAN+rVV10": {"on_each_member's_sign": {"agree": 3, "disagree": 0}, "on_each_pair's_order": {"agree": 0, "disagree": 0, "too_close_to_tell": 3}, "mean_difference": -0.0367, "mean_absolute_difference_as_percent_of_the_mean_size": 6.3, "mean_absolute_difference_in_changes_between_members_as_percent_of_their_mean_size": null}, "ωB97M-V against r²SCAN+rVV10": {"on_each_member's_sign": {"agree": 3, "disagree": 0}, "on_each_pair's_order": {"agree": 0, "disagree": 0, "too_close_to_tell": 3}, "mean_difference": 0.0433, "mean_absolute_difference_as_percent_of_the_mean_size": 7.4, "mean_absolute_difference_in_changes_between_members_as_percent_of_their_mean_size": null}}}]}